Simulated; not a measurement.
{"material": "Pm-3m ScAl₃(110) on I-42d CdSnP₂(110)", "family": "metals on semiconductors and insulators", "design": {"substrate": "CdSnP2", "film": "ScAl3", "fit": 1}, "method": "One abrupt interface between two stoichiometric slabs in vacuum, at 0 K, with the film strained to the substrate. Indices are on the axes of each space group's standard setting. Each crystal was relaxed beforehand in r²SCAN+rVV10 in VASP. The learned potential PET-MAD ranked its faces and endings, and with D3 chose the arrangement, and but for magnetic metals and some other magnets set the film's thinning and inner displacements and each slab's far face, which DFT holds as they are. r²SCAN+rVV10 in our DFT code (PAW, 480 eV, dipole correction) relaxed up to 6 Å on each side of the interface, and the same atoms of each slab alone, for up to three pairs of endings. The values are those of the pair with the highest work of separation less the cost of its two cuts, which is the potential's less what the bare slabs gain in DFT. Band edges are those of the unstrained bulk crystals in HSE06, plus any spin–orbit shift from r²SCAN in VASP, lined up by the atoms' potentials in each slab's middle, and followed to the interface along any field there.", "check_against_measurements": {"summary": "The barriers were compared with published measurements on 249 pairs, whatever face was measured and with a pair's two barriers related by its measured gap, and were 0.45 eV off for electrons and 0.53 for holes (root mean square), with the largest misses on wide gaps. Their differences between two substrates under one metal beat predicting none, though for electrons only narrowly without the gaps of over 5 eV, but those between two metals on one substrate didn't: they were 0.44 eV off against 0.38, though 70% of those measured at 0.2 eV or more had the right sign. The works were compared with those of 62 pairs, mostly from liquid drops on ceramics or glass and then raised by 28% (the median by which the solid metals' calculated surface energies exceed their liquids' measured surface tensions), and were 0.76 J/m² too high on average, most of all on nitrides, SiC and diamond, and their differences were worse than predicting none (1.04 against 0.54 J/m²). The dipole is unchecked. Where two metals' barriers were calculated to differ by 0.65 eV or more, the measured difference was typically a third of that, so a ranking of metals is the calculation's, and may not hold in real contacts. The 25 electron barriers that were calculated at 0.6 eV or less, with 1.5 eV or more for holes, were 0.5 eV too low on average. About a fifth of the library was added after this comparison: most of its magnets, ordered alloys and semimetals, every crystal of over 24 atoms, and those with Pr, Nd or a noble gas. Eleven electron barriers with those metals, seven of them Cr's, were then 0.77 eV off, or 0.43 without Cr on BN, which was 2.2 eV too low. Three more were stopped unfinished.", "properties": {"electron barrier": {"bar": "missed, with an error in a change of substrate of 0.63 eV, against a bar of 0.40 and 1.31 for predicting no change", "least_change_taken_as_resolved": "0.65 eV"}, "hole barrier": {"bar": "missed, with an error in a change of substrate of 0.80 eV, against a bar of 0.40 and 1.71 for predicting no change", "least_change_taken_as_resolved": "0.8 eV"}}, "failed": {"a barrier's change between two metals on one substrate": "an error of 0.44 eV, against a bar of 0.40 and 0.38 for predicting no change", "work of separation": "an error in a change of 1.04 J/m², against a bar of 0.45 and 0.54 for predicting no change"}}, "known_limit": "Against measurements of liquid metals on crystals with a gap, this method's works of separation did worse than predicting no change. They are those of ideal, clean faces, and can be many times the measured ones, above all on diamond, SiC and nitrides. Our DFT code often warns that a k-mesh, which is shifted off Γ, lacks the crystal's symmetry. For 107 bulk crystals with that warning, the HSE06 gaps were within 0.1 eV of VASP's. Its effect on the slabs is untested.", "warnings": ["Nothing tests how far the two crystals would react in time, or whether this interface could be grown. Other faces, endings or oxygen contents can give very different values."], "caution": "Some of these results are doubtful; see the notes after them.", "substrate": {"formula": "CdSnP2", "space_group": "I-42d", "lattice_lengths_A": [5.911, 5.911, 11.564], "face": "(110)", "cells_in_the_ending": 1, "outer_planes_before_relaxing": "CdSnP₂, CdSnP₂ at 2.1 Å", "on_the_relaxed_bare_face": "each element's outermost atom lies at a depth of 0.0 Å for P, 0.8 Å for Cd and 0.8 Å for Sn", "hse06_gap_eV": 1.2, "r2scan_rvv10_gap_without_spin_orbit_coupling_eV": 0.82, "spin_orbit_coupling_included": true, "bare_ionisation_energy_eV": 5.59, "bare_electron_affinity_eV": 4.39}, "film": {"formula": "ScAl3", "space_group": "Pm-3m", "lattice_lengths_A": [4.079, 4.079, 4.079], "face": "(110)", "cells_in_the_ending": 1, "outer_planes_before_relaxing": "ScAl, Al₂ at 1.4 Å, ScAl at 2.9 Å", "on_the_relaxed_bare_face": "each element's outermost atom lies at a depth of 0.0 Å for Al and 0.0 Å for Sc", "note": "The lattice lengths are the unstrained crystal's, and the bare levels the strained film's.", "bare_work_function_eV": 3.66}, "fit": "2 cells of ScAl₃(110) on 1 of CdSnP₂(110), with [1-1-1] along [1-11], in 48.3 Å² and 76 atoms; the film is strained by +2.5% and +0.2% in the plane and −0.4% along its normal", "values": {"electron_barrier_eV": 0.2, "hole_barrier_eV": 1.0, "work_of_separation_J_per_m2": 1.78, "shortest_distance_across_A": 2.45, "interface_dipole_eV": -0.93}, "standard_errors": {"electron_barrier_eV": 0.2, "hole_barrier_eV": 0.2, "interface_dipole_eV": 0.2}, "definitions": {"electron_barrier_eV": "The substrate's conduction edge less the Fermi level.", "hole_barrier_eV": "The Fermi level less the substrate's valence edge.", "work_of_separation_J_per_m2": "The energy to part the interface into two relaxed slabs, with the film still strained.", "shortest_distance_across_A": "The shortest distance between an atom of the substrate and one of the film.", "interface_dipole_eV": "How far joining raises the film's levels against the substrate's, from where a common vacuum level puts them.", "standard_errors": "Rough allowances for tied endings, a field in a slab, charge in r²SCAN's bands or a semimetal's gap on the k-mesh. They aren't statistical, and leave out the method's own error."}, "search": ["the learned potential PET-MAD, with D3's dispersion, relaxed 32 placings of 2 pairs of endings, and has a work of separation of 1.93 J/m² for this one", "CdSnP₂ ends, before relaxing and in one cell of its face, in CdSnP₂, CdSnP₂ at 2.1 Å", "ScAl₃ ends, before relaxing and in one cell of its face, in ScAl, Al₂ at 1.4 Å, ScAl at 2.9 Å"], "other_endings": ["in the same DFT with ScAl₃ ending in Al₂, ScAl at 1.4 Å, Al₂ at 2.9 Å, which ranks 0.27 J/m² behind: electron barrier 0.07 eV, hole barrier 1.13 eV, dipole −0.42 eV and work of separation 1.51 J/m², with a bare work function of 4.04 eV for ScAl₃ and Al–P nearest across (its joined cell's furthest atom, of Sn, moved 0.27 Å; less sure, for charge in r²SCAN's own bands)"], "bonding": "shortest distance across 2.45 Å (Al–P, the film's atom first); contacts within 1.17 times their covalent radii and 0.7 Å of both atoms' shortest: Al–P 4.1 per nm² at 2.45–2.46 Å, Sc–P 4.1 per nm² at 2.46–2.48 Å, Sc–Sn 4.1 per nm² at 2.90–2.94 Å, Sc–Cd 4.1 per nm² at 3.03–3.09 Å", "structure": {"cell_A": [[7.135, 0.0, 0.0], [-2.236, 6.775, 0.0], [0.0, 0.0, 48.0]], "symbols": "P Cd Sn P P Cd Sn P P Cd Sn P P Cd Sn P P Cd Sn P P Cd Sn P P Cd Sn P P Cd Sn P P Cd Sn P P Cd Sn P P Cd Sn P Al Al Sc Al Al Al Sc Al Al Al Sc Al Al Al Sc Al Al Al Sc Al Al Al Sc Al Al Al Sc Al Al Al Sc Al", "substrate_atoms": 44, "positions_from_the_learned_potential_A": [[2.39, 6.08, 7.38], [2.16, 3.69, 8.16], [6.72, 0.17, 8.18], [-0.14, 2.6, 7.66], [-1.05, 5.94, 9.8], [1.39, 6.76, 9.69], [5.98, 3.43, 9.81], [3.62, 2.55, 9.89], [0.04, 2.58, 11.89], [7.12, 0.01, 11.95], [2.43, 3.39, 11.94], [2.46, 5.91, 11.92], [3.6, 2.51, 13.98], [-1.12, 3.39, 14.01], [3.57, -0.0, 14.01], [-1.05, 5.95, 14.04], [2.52, 5.95, 16.07], [2.45, 3.39, 16.1], [0.0, 0.0, 16.1], [0.03, 2.51, 16.13], [-1.08, 5.9, 18.16], [1.33, 6.78, 18.19], [-1.12, 3.39, 18.19], [3.64, 2.57, 18.22], [0.07, 2.57, 20.25], [0.0, 0.0, 20.28], [2.45, 3.39, 20.28], [2.48, 5.9, 20.31], [3.6, 2.51, 22.34], [-1.12, 3.39, 22.37], [3.57, -0.0, 22.37], [-1.05, 5.95, 22.4], [2.53, 5.94, 24.42], [2.45, 3.39, 24.45], [7.13, 0.01, 24.44], [0.05, 2.53, 24.5], [-1.12, 5.94, 26.54], [1.33, 6.75, 26.5], [5.96, 3.4, 26.5], [3.62, 2.53, 26.57], [-0.07, 2.72, 28.65], [6.96, 0.03, 28.57], [2.99, 3.01, 28.96], [2.26, 5.85, 28.69], [-1.33, 6.09, 40.62], [1.1, 4.33, 40.62], [3.34, 0.13, 39.22], [1.0, 1.82, 39.47], [1.06, 4.36, 37.83], [-1.3, 6.06, 37.83], [1.0, 1.82, 36.4], [3.34, 0.13, 36.38], [-1.29, 6.06, 34.93], [1.05, 4.37, 34.95], [3.33, 0.13, 33.46], [1.0, 1.82, 33.57], [1.04, 4.37, 32.13], [-1.28, 6.06, 31.93], [0.96, 1.88, 30.75], [3.26, 0.18, 30.49], [3.36, 2.7, 40.62], [5.79, 0.94, 40.62], [5.79, 3.52, 39.22], [3.45, 5.21, 39.47], [5.75, 0.97, 37.83], [3.39, 2.68, 37.83], [3.45, 5.21, 36.4], [5.79, 3.52, 36.38], [3.4, 2.67, 34.96], [5.73, 0.98, 34.94], [5.78, 3.53, 33.46], [3.45, 5.21, 33.59], [5.72, 1.0, 32.09], [3.37, 2.68, 32.13], [3.38, 5.24, 30.8], [5.68, 3.56, 30.5]], "relaxed_positions_A": [[2.39, 6.08, 7.38], [2.16, 3.69, 8.16], [6.72, 0.17, 8.18], [-0.14, 2.6, 7.66], [-1.05, 5.94, 9.8], [1.39, 6.76, 9.69], [5.98, 3.43, 9.81], [3.62, 2.55, 9.89], [0.04, 2.58, 11.89], [7.12, 0.01, 11.95], [2.43, 3.39, 11.94], [2.46, 5.91, 11.92], [3.6, 2.51, 13.98], [-1.12, 3.39, 14.01], [3.57, 0.0, 14.01], [-1.05, 5.95, 14.04], [2.52, 5.95, 16.07], [2.45, 3.39, 16.1], [0.0, 0.0, 16.1], [0.03, 2.51, 16.13], [-1.08, 5.9, 18.16], [1.33, 6.78, 18.19], [-1.12, 3.39, 18.19], [3.64, 2.57, 18.22], [0.07, 2.57, 20.25], [0.0, 0.0, 20.28], [2.45, 3.39, 20.28], [2.48, 5.9, 20.31], [3.6, 2.51, 22.34], [-1.12, 3.39, 22.37], [3.57, 0.0, 22.37], [-1.05, 5.95, 22.4], [2.53, 5.93, 24.41], [2.43, 3.38, 24.45], [7.14, -0.0, 24.46], [0.04, 2.51, 24.49], [-1.09, 5.91, 26.53], [1.36, 6.74, 26.52], [5.95, 3.38, 26.51], [3.6, 2.53, 26.55], [-0.1, 2.66, 28.66], [7.08, -0.07, 28.65], [3.01, 3.04, 28.95], [2.31, 5.86, 28.71], [-1.36, 6.12, 40.67], [1.07, 4.36, 40.67], [3.31, 0.16, 39.27], [0.97, 1.86, 39.53], [1.03, 4.39, 37.88], [-1.33, 6.1, 37.89], [0.97, 1.86, 36.45], [3.31, 0.16, 36.43], [-1.33, 6.09, 34.97], [1.03, 4.39, 34.97], [3.3, 0.15, 33.48], [0.96, 1.84, 33.59], [1.0, 4.4, 32.15], [-1.29, 6.08, 31.94], [0.99, 1.92, 30.76], [3.3, 0.18, 30.52], [3.32, 2.74, 40.67], [5.76, 0.98, 40.67], [5.76, 3.55, 39.27], [3.42, 5.24, 39.53], [5.71, 1.01, 37.88], [3.36, 2.71, 37.89], [3.42, 5.24, 36.45], [5.76, 3.55, 36.43], [3.37, 2.7, 34.98], [5.71, 1.01, 34.95], [5.76, 3.56, 33.48], [3.43, 5.25, 33.62], [5.71, 1.02, 32.09], [3.36, 2.7, 32.17], [3.37, 5.22, 30.84], [5.68, 3.52, 30.51]], "largest_force_eV_per_A": 0.041}, "notes_on_the_results": {"warnings": ["The Fermi level has reached r²SCAN's own conduction band, whose carriers hold it back, so the barriers are less sure. The edges are read just behind the relaxed atoms."]}, "run_times": ["structure search with the learned potential PET-MAD and D3 (76 atoms): 154 s on 16 vCPUs (Intel Xeon).", "r²SCAN+rVV10 potentials and edges of a bulk crystal in our DFT code (8 atoms): 12 s on 16 vCPUs (AMD EPYC).", "HSE06 band edges of a bulk crystal in our DFT code (8 atoms): 9 s on 16 vCPUs (AMD EPYC).", "r²SCAN+rVV10 relaxation of a slab in our DFT code, 5 runs (32 to 76 atoms): 46 to 281 s each on 16 vCPUs (AMD EPYC).", "r²SCAN+rVV10 single point of a slab in our DFT code, 5 runs (32 to 76 atoms): 32 to 412 s each on 16 vCPUs (AMD EPYC, Intel Xeon)."]}